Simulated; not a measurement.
{"formula": "FrLaHgS3", "space_group": "Cmcm", "property": "orbital make-up of the electronic states", "method": {"name": "r²SCAN+rVV10, with Löwdin's projections of the states", "program": "our DFT code", "known_error": "In our tests on 61 crystals, our DFT code and VASP agreed within 0.05 eV on a centre and 1 point on a share nine times in ten, but another choice of orbitals often changes a share by 10 to 60% of itself, and typically moves a centre by 0.1 eV, or by 0.3 for an early metal's d and 0.7 for a metal's p."}, "notes": ["Our DFT code projects the states on free atoms' orbitals, made orthogonal by Löwdin's method, and our own script averages over energy, so counts and shares are approximate.", "A shell's centre is the mean energy of the middle 80% of its filled states, over all its element's atoms, and its marks are the means around their 10% and 90% points. Its count includes its share of the bonds, so a formally empty shell has one too.", "The shares of the highest filled and the lowest empty state are means over any states that are degenerate with them. Those within 0.3 eV can differ, since a flatter band nearby can outweigh that state.", "The d shell of La is wide enough to take in part of the neighbours' states, so its weight in the filled states can be too high.", "The f shell of La is empty in the free atom, so its count is mixed in from other states, and its weight in the filled states depends much on the projection.", "These states are calculated without spin–orbit coupling, which would split Hg 5d.", "The remaining notes are on the crystal's structure and ground state.", "Nearly all the compounds of Fr from which the hull is built are copies of like elements' compounds, so a missing competing phase is likelier than usual.", "The gap in r²SCAN+rVV10 is typically 20 to 30% too narrow, by our tests."], "caution": "Some of these results are doubtful; see the notes after them.", "values": {"filled_shells": {"La 5d": {"electrons_per_atom": 1.8, "centre_eV": null, "lower_mark_eV": null, "upper_mark_eV": -0.9}, "La 4f": {"electrons_per_atom": 0.2, "centre_eV": -0.71, "lower_mark_eV": -4.3, "upper_mark_eV": -0.2}, "Hg 5d": {"electrons_per_atom": 9.9, "centre_eV": -6.17, "lower_mark_eV": -6.6, "upper_mark_eV": -5.1}, "S 3p": {"electrons_per_atom": 4.9, "centre_eV": -1.28, "lower_mark_eV": -3.9, "upper_mark_eV": -0.3}}, "shares_within_0.3_eV_of_the_valence_band_top_percent": {"S 3p": 88, "Hg 5d": 4, "La 4f": 4, "La 5d": 1, "the rest": 3}, "shares_within_0.3_eV_of_the_conduction_band_bottom_percent": {"S 3p": 28, "La 5d": 3, "Hg 5d": 1, "the rest": 67}, "shares_of_the_highest_filled_state_percent": {"S 3p": 87, "La 4f": 6, "Hg 5d": 5, "the rest": 3}, "shares_of_the_lowest_empty_state_percent": {"S 3p": 24, "La 5d": 4, "Hg 5d": 1, "the rest": 72}}, "structure": {"cell": {"a": 4.316, "b": 15.511, "c": 11.094}, "sites": [["Fr", "4c", 0, 0.2628, 0.25], ["La", "4a", 0, 0, 0], ["Hg", "4c", 0, 0.5501, 0.25], ["S", "4c", 0, 0.9459, 0.25], ["S", "8f", 0, 0.3788, 0.5496]], "relaxed_in": "r²SCAN+rVV10", "starting_structure": "a guess, made by putting other elements into a structure that a learned potential had relaxed, and scaling its cell"}, "ground_state": {"method": "r²SCAN+rVV10", "program": "our DFT code", "energy_above_hull_meV_per_atom": 0, "magnetic_order": "none"}, "notes_on_the_results": {"notes": ["Part of La 5d lies far down, among the s bands, which pull its lower mark down to −11.3 eV, and can pull its centre too, which comes out at −2.98 eV, so neither is given as a value.", "Energies are from the valence-band top, and states are counted down to −12 eV, or −17 for La 5d, Hg 5d and S 3p. A shell may have gaps between its marks, so its centre is a mean and needn't be a level. Weight in a distant band can pull a mark far out, and the centre too.", "The rest of the states lies in shells that aren't named, such as most elements' outer s, or in no orbital, as between the atoms. At the conduction-band bottom it is so large that the named shells are a poor description. Most metals' empty p shells aren't projected on, so their neighbours' counts and shares take in part of that weight."]}, "run_times": {"this_property": ["Our DFT code, r²SCAN+rVV10 single point with density of states (12 atoms, 108 k-points, 845-point k-mesh for the density of states): 75 s on 16 vCPUs (Intel Xeon)."]}}